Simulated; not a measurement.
{"formula": "BaPdPtSn2", "space_group": "P4/nmm", "property": "surface energy and work function", "of": {"face": "(1 0 1)", "termination": "half a plane of Ba, with PdSn at 1.08 Å beneath it as cut"}, "method": {"name": "r²SCAN on a slab", "program": "dft"}, "notes": ["The cut leaves half of one plane on each side, and a face that ends in a whole plane can have very different values.", "The slab is bare and stoichiometric. A learned potential (PET-OMat) chose its cut and starting positions, from which r²SCAN relaxed it.", "The values leave out spin–orbit coupling."], "caution": "Some of these results are doubtful; see the notes after them.", "values": {"surface_energy_J_per_m2": null, "work_function_eV": null}, "structure": {"origin_choice": 2, "cell": {"a": 4.802, "c": 10.542}, "sites": [["Ba", "2c", 0.25, 0.25, 0.2467], ["Pd", "2a", 0.75, 0.25, 0], ["Pt", "2c", 0.25, 0.25, 0.6249], ["Sn", "2b", 0.75, 0.25, 0.5], ["Sn", "2c", 0.25, 0.25, 0.8823]], "relaxed_in": "r²SCAN", "starting_structure": "a guess, made by putting other elements into another crystal's structure, and relaxing or resizing it with learned potentials", "slab": {"atoms": 30, "thickness_A": 13.1, "surface_cell": {"a": 4.8, "b": 11.58, "gamma": 90.0}}}, "ground_state": {"method": "r²SCAN", "program": "dft", "energy_above_hull_meV_per_atom": 0, "magnetic_order": "none"}, "notes_on_the_results": {"notes": ["More than 3.5 Å below the face, neighbouring atoms move 0.5 Å against each other as the slab relaxes, so it may no longer be a piece of this crystal. So its figures are unreliable, and none is given as a value.", "The cut breaks 18.0 Ba–Sn (3.59 to 3.66 Å), 7.2 Ba–Pt (3.66 Å), 3.6 Ba–Pd (3.54 Å), 3.6 Pd–Sn (2.70 Å) and 3.6 Pt–Sn (2.74 Å) bonds per nm², for the two new faces together."], "on_the_method": {"known_error": "None applies, since it gives no value."}}, "run_times": {"this_property": ["The learned potential PET-OMat, first guess at the structure, which DFT may not use (10 atoms): 8 s on 4 vCPUs (Intel Xeon).", "The learned potential PET-OMat, screening and relaxations of candidate slabs, 3 runs (at most 112 atoms): from 51 s (1 face) to 6.0 min (13 faces) on 16 vCPUs (AMD EPYC), summing to 8.2 min.", "r²SCAN relaxation in a fixed cell, 6 runs (cell with vacuum): from 49 s (30 atoms, 32 k-points, 5 steps) to 2.4 min (30 atoms, 32 k-points, 8 steps) on 16 vCPUs, summing to 8.8 min.", "r²SCAN single point, 10 runs: from 23 s (10 atoms, 1,008 k-points) to 1.9 min (30 atoms, 60 k-points, cell with vacuum) on 16 vCPUs (Intel Xeon), summing to 10 min.", "Together these used 7.2 vCPU-hours.", "These runs were for 6 cuts of its faces together."]}}